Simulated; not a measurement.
{"formula": "K4Os2OCl10", "space_group": "I4/mmm", "property": "effective masses", "method": {"name": "r²SCAN+rVV10 without spin–orbit coupling or phonons, as the bare bands' conductivity masses, averaged over each edge's carriers at 300 K", "program": "The DFT code and BoltzTraP2 26.3.1"}, "notes": ["A carrier's mass is the harmonic mean over directions.", "The distance to the next band is the least at one k-point, among the states within 0.1 eV of the edge.", "Spin–orbit coupling on its heavy atoms can change the masses markedly.", "Values are capped at 50 mₑ. A heavier mass is only rough, and the interpolation's noise can make it far too light.", "Coordinates of k are in the reciprocal axes of the conventional cell.", "The remaining notes are on the crystal's structure and ground state.", "With spin–orbit coupling a gap in r²SCAN+rVV10 is usually too narrow, so it needn't be nearer the real one than the gap without."], "caution": "Some of these results are doubtful; see the notes after them.", "values": {"electron_mass_mₑ": 8.9, "electron_masses_by_direction_mₑ": {"in the ab plane": 21, "along c": 4.1}, "electron_density_of_states_mass_mₑ": 16, "effective_density_of_conduction_states_at_300_K_per_cm3": 1.7e+21, "conduction_bottom_at": "zone-boundary point k = (0.5, 0.5, 0)", "distance_to_the_next_conduction_band_eV": 0.0, "hole_mass_mₑ": 2.4, "hole_masses_by_direction_mₑ": {"in the ab plane": 1.6, "along c": "over 50"}, "hole_density_of_states_mass_mₑ": 5.6, "effective_density_of_valence_states_at_300_K_per_cm3": 3.3e+20, "valence_top_at": "zone-boundary point k = (0.5, 0.5, 0)", "distance_to_the_next_valence_band_eV": 0.0}, "structure": {"cell": {"a": 7.061, "c": 16.916}, "sites": [["K", "4c", 0, 0.5, 0], ["K", "4d", 0, 0.5, 0.25], ["Os", "4e", 0, 0, 0.1063], ["O", "2a", 0, 0, 0], ["Cl", "4e", 0, 0, 0.2439], ["Cl", "16m", 0.238, 0.238, 0.114]], "relaxed_in": "r²SCAN+rVV10", "starting_structure": "a guess, made by putting other elements into another crystal's structure, and relaxing or resizing it with learned potentials"}, "ground_state": {"method": "r²SCAN+rVV10", "program": "dft", "energy_above_hull_meV_per_atom": 0, "magnetic_order": "none"}, "notes_on_the_results": {"notes": ["Holes, whose edge lies at the zone-boundary point k = (0.5, 0.5, 0): 1.62 mₑ in the ab plane and 2200 along c, with a harmonic mean of 2.43. Their density-of-states mass, with all bands and valleys, is 5.61 mₑ. At the edge's own wavevector, the next band lies 0.01 eV lower. Among the states within 0.1 eV of the edge, that vertical distance falls to zero.", "The remaining notes are on the crystal's structure and ground state.", "At its size, the gap in r²SCAN+rVV10 is typically 20 to 40% too narrow, by our tests, and can be under half the real one."], "on_the_method": {"known_error": "We have no test on bands as narrow as its electrons', whose masses depend strongly on the functional, and whose real carriers often hop as small polarons."}}, "run_times": {"this_property": ["r²SCAN+rVV10 single point with band energies, 5 runs (17 atoms, 75 k-points): from 7 s (bands at 20 k-points) to 26 s (bands at 320 k-points) on 16 vCPUs (AMD EPYC), summing to 89 s.", "r²SCAN+rVV10 single point with band energies (17 atoms, 75 k-points, bands at 2 k-points): 12 s on 4 vCPUs (AMD EPYC).", "BoltzTraP2, band interpolation and Boltzmann transport (17 atoms, 6 bands, 218 irreducible k-points): 5 s on 4 vCPUs (AMD EPYC).", "Together these used 25 vCPU-minutes."]}}